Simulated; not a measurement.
{"formula": "FrAgF3", "space_group": "I4/mcm", "property": "effective masses", "method": {"name": "r²SCAN without spin–orbit coupling or phonons, as the bare bands' conductivity masses, averaged over each edge's carriers at 300 K", "program": "The DFT code and BoltzTraP2 26.3.1", "known_error": "We have no test on magnets, whose masses depend strongly on the functional."}, "notes": ["A carrier's mass is the harmonic mean over directions.", "The distance to the next band is the least at one k-point, among the states within 0.1 eV of the edge.", "The moments are held in their order, which a real crystal may have lost at 300 K. Another order, even of nearly the same energy, can halve or double a heavy mass.", "The remaining notes are on the crystal's structure and ground state.", "Nearly all the compounds of Fr from which the hull is built are copies of like elements' compounds, so a missing competing phase is likelier than usual.", "r²SCAN can choose the wrong magnetic order, or give one to a crystal that really has none."], "caution": "Some of these results are doubtful; see the notes after them.", "structure": {"cell": {"a": 6.573, "c": 8.608}, "sites": [["Fr", "4a", 0, 0, 0.25], ["Ag", "4d", 0, 0.5, 0], ["F", "4b", 0, 0.5, 0.25], ["F", "8h", 0.2228, 0.7228, 0]], "relaxed_in": "r²SCAN", "starting_structure": "a guess, made by putting other elements into another crystal's structure, with its cell estimated from like compounds, by learned potentials and a fit to DFT's volumes"}, "values": {"electron_mass_mₑ": 0.75, "electron_masses_by_direction_mₑ": {"in the ab plane": 6.1, "along c": 0.27}, "electron_density_of_states_mass_mₑ": 4.0, "effective_density_of_conduction_states_at_300_K_per_cm3": 2e+20, "distance_to_the_next_conduction_band_of_its_spin_eV": 0.01, "hole_mass_mₑ": 1.4, "hole_masses_by_direction_mₑ": {"in the ab plane": 0.95, "along c": 19}, "hole_density_of_states_mass_mₑ": 1.9, "effective_density_of_valence_states_at_300_K_per_cm3": 6.7e+19, "distance_to_the_next_valence_band_of_its_spin_eV": 0.49}, "ground_state": {"method": "r²SCAN", "program": "dft", "energy_above_hull_meV_per_atom": 0, "magnetic_order": "antiferromagnetic"}, "notes_on_the_results": {"notes": ["The gap of these bands, 0.33 eV, is well under HSE06's, 2.12, so a light band's mass is probably too light.", "The magnetic cell is twice as large as the crystal's primitive cell. That folds the bands, so the next band can be the same one, brought from another wavevector.", "The remaining notes are on the crystal's structure and ground state.", "Without a U, the gap in r²SCAN of a compound with moments on an open d shell can be several times too narrow."]}, "run_times": {"this_property": ["r²SCAN single point with band energies, 7 runs (20 atoms, 96 k-points, spin-polarised): from 24 s (bands at 1 k-point) to 3.5 min (bands at 320 k-points) on 16 vCPUs, summing to 12 min.", "BoltzTraP2, band interpolation and Boltzmann transport (20 atoms, 8 bands, 614 irreducible k-points): 11 s on 4 vCPUs (AMD EPYC).", "Together these used 3.2 vCPU-hours."]}}